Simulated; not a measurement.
{"property": "how strain changes a point defect's energies", "host": "bixbyite Y2O3", "formula": "Y2O3", "defect": "N on a site of O paired with a vacancy of Y", "symbol": "N_O–v_Y", "method": "Plane-wave PAW DFT, in a supercell of 160 sites with one k-point away from Γ, Gaussian smearing of 0.01 eV and no symmetry, at 0 K and without vibrations, dispersion or spin–orbit coupling. Each charge starts from its own lowest site, structure and spin, which a search of many sites, rebonded shapes and random moves had found in r²SCAN and HSE06, without strain and with an older build. HSE06 relaxed the atoms to 0.005 eV/Å without strain, and to 0.01 at each strain of the series. DD-r²SCAN and r²SCAN each moved the atoms again, without strain. Each method has its own lattice and elastic constants, and its cutoff's middle is 510 eV in HSE06, 570 eV in DD-r²SCAN and 570 eV in r²SCAN. DD-r²SCAN is a dielectric-dependent global hybrid on r²SCAN, whose 26.7% of exact exchange is the inverse of r²SCAN's optical permittivity. Each relaxed cell was searched for lower electronic states, with an open shell's net spin held. A strained one starts from the unstrained structure and magnetic order, so another form may come lower under strain. Dipoles come from the stress less the perfect supercell's, averaged over the defect's own symmetry. Charged formation energies have Kumagai and Oba's correction, with r²SCAN's static permittivity and its slope in the strain. Their dipoles take the band edge's own slope, in place of the program's estimated offset.", "known_error": "Against measurements, and as a share of their mean size, HSE06 missed the volumes of 12 dopants in Si, Ge, GaAs and diamond by 20% on average, the pressure shifts of 16 levels in Si, Ge, GaAs and InP by 19%, and the traceless dipoles of 6 defects in Si and diamond by 26%, with every clear sign right. Most of those levels' shifts are largely the band's own. No other host was checked, and so no oxide or nitride.", "definitions": "Strain and stress are positive in tension. The conventional cell's a lies along x and its b in the plane of x and y, and tensors are listed as xx, yy, zz, yz, xz and xy. The elastic dipole is minus the formation energy's slope in the strain, with the atoms' chemical potentials fixed. The relaxation volume is that energy's slope in the pressure, where 1 Å³ is 6.24 meV/GPa. It's the crystal's change of volume at a fixed number of sites. An atom's listed neighbours are only its nearest, and may leave out bonds that are over about a tenth longer. So these volumes and the series leave out the new site that a vacancy's atom may take elsewhere, which its formation volume and enthalpy would include. A charged defect's values depend on where its electrons go, and have the Fermi level tied to the valence band's top unless they name the conduction band. Where a strain splits either edge, dipoles and slopes take its mean, while the series takes the highest valence state and the lowest conduction one. Under biaxial strain the crystal is a film on the named plane with a free face, and under uniaxial stress a bar along the named direction with free sides, both by linear elasticity. Planes or directions that are alike in HSE06 are listed apart where another method tells them apart. They may be alike only by chance. Otherwise that method's state has less symmetry, or a slight distortion was averaged away in HSE06, and then which of them is singled out is arbitrary. Slopes are for the printed orientation under each equivalent plane or direction. The series takes at each sign the one that lowers the energy most, as if the defect could turn. Each charge is oriented and turned by itself, so the difference of two charges' printed slopes needn't be a level's. The values hold only for the printed form and its copies under the host's symmetry. Any form on an unlike site or along an unlike bond wasn't strained, though it can lie close in energy and have slopes of the other sign.", "notes": ["By the search it can also take the charge -4, -3 and +4, at which it wasn't strained.", "All the methods share a supercell and k-point that needn't have the host's symmetry. Where an unpaired electron has nearly equal orbitals to choose from, that can pick one or turn the dipole."], "host_crystal": {"space_group": "Ia-3", "a_b_c_Å": {"HSE06": [10.587, 10.587, 10.587], "DD-r²SCAN": [10.566, 10.566, 10.566], "r²SCAN": [10.609, 10.609, 10.609]}, "volume_per_atom_Å3": {"HSE06": 14.83, "DD-r²SCAN": 14.75, "r²SCAN": 14.93}, "bulk_modulus_GPa": {"HSE06": 149, "DD-r²SCAN": 156, "r²SCAN": 149}, "elastic_constants_in_HSE06_GPa": {"C11": 226, "C12": 110, "C44": 76}, "band_gap_eV": {"HSE06": 5.69, "DD-r²SCAN": 6.87, "r²SCAN": 4.67}, "gap_under_pressure_meV_per_GPa": {"HSE06": 28.9, "DD-r²SCAN": 29.2, "r²SCAN": 27.2}, "dipole_to_add_per_unit_charge_for_the_conduction_band_in_HSE06_eV": [4.3, 4.3, 4.3, 0.0, 0.0, 0.0]}, "states": [{"charge": 2, "net_spin_μB": 0, "structure_in_HSE06": {"point_group_within_0.1_Å": "1", "in_words": "One N lies between the sites, with 2 O at 1.24 to 1.25 Å. A site of Y, which in the perfect crystal has 6 neighbours at a mean 2.28 Å, is empty, with 2 O at 1.88 to 1.89 Å and 3 O at 2.49 to 2.57 Å from its middle. A site of O, which in the perfect crystal has 4 neighbours at a mean 2.28 Å, is empty, with 3 Y at 2.43 to 2.50 Å from its middle. The host's other largest moves are O by 0.52 Å, O by 0.50 Å and O by 0.31 Å.", "nearest_atoms_Å": ["N 0.20 -1.06 0.31", "O -0.07 -1.45 1.46", "O 1.31 -1.43 -0.13", "Y -2.52 -0.35 -2.08", "O 2.15 1.46 -0.76", "Y 0.77 2.56 -2.03", "Y -2.10 2.52 0.46", "O -1.07 1.45 2.02", "O 2.10 1.08 2.49"]}, "Bader_charges_and_volumes_in_HSE06": "N +0.57 e and 12.4 Å³; the perfect host's O -1.49 e and 16.2 Å³; the perfect host's Y +2.23 e and 12.8 Å³", "elastic_dipole_eV": {"HSE06": [3.5, 4.5, 3.1, -0.5, 3.0, -0.4], "DD-r²SCAN": [2.6, 3.8, 2.3, -0.6, 3.2, -0.7], "r²SCAN": [2.8, 3.7, 2.4, -0.6, 3.2, -0.7]}, "relaxation_volume_Å3": {"HSE06": 4.0, "DD-r²SCAN": 3.0, "r²SCAN": 3.2}, "relaxation_volume_with_the_Fermi_level_at_the_conduction_band_Å3": {"HSE06": 13.2, "DD-r²SCAN": 12.3, "r²SCAN": 11.9}, "slopes_of_the_formation_energy": {"meV_per_%_of_biaxial_strain": {"(0 0 1)": {"HSE06": -50, "DD-r²SCAN": -41, "r²SCAN": -40}, "(0 1 0)": {"HSE06": -22, "DD-r²SCAN": -12, "r²SCAN": -15}, "(1 0 0)": {"HSE06": -42, "DD-r²SCAN": -35, "r²SCAN": -33}}, "meV_per_%_of_strain_under_uniaxial_stress": {"[1 1 0]": {"HSE06": -15, "DD-r²SCAN": -8, "r²SCAN": -7}, "[1 -1 0]": {"HSE06": -25, "DD-r²SCAN": -25, "r²SCAN": -25}, "[1 0 -1]": {"HSE06": 28, "DD-r²SCAN": 33, "r²SCAN": 32}, "[1 0 1]": {"HSE06": -45, "DD-r²SCAN": -42, "r²SCAN": -44}, "[0 1 -1]": {"HSE06": -22, "DD-r²SCAN": -21, "r²SCAN": -20}, "[0 1 1]": {"HSE06": -11, "DD-r²SCAN": -7, "r²SCAN": -6}}}}, {"charge": 1, "net_spin_μB": 1, "structure_in_HSE06": {"point_group_within_0.04_Å": "1", "in_words": "One N lies between the sites, with 2 O at 1.35 to 1.36 Å. A site of Y, which in the perfect crystal has 6 neighbours at a mean 2.28 Å, is empty, with 2 O at 1.99 to 2.01 Å and 3 O at 2.55 to 2.63 Å from its middle. A site of O, which in the perfect crystal has 4 neighbours at a mean 2.28 Å, is empty, with 3 Y at 2.41 to 2.51 Å from its middle. The host's other largest moves are O by 0.46 Å, O by 0.42 Å and O by 0.38 Å. The largest moments, in μB, are 0.57 on N, 0.16 on O and 0.16 on O.", "nearest_atoms_Å": ["N 0.13 -1.12 0.24", "O -0.12 -1.53 1.50", "O 1.38 -1.48 -0.17", "Y -2.47 -0.32 -2.02", "Y 0.80 2.61 -1.99", "Y -2.07 2.56 0.50", "O 2.21 1.55 -0.73", "O -1.04 1.54 2.07", "O 2.16 1.16 2.56"]}, "Bader_charges_and_volumes_in_HSE06": "N +0.18 e and 14.2 Å³", "elastic_dipole_eV": {"HSE06": [-1.1, 3.5, -1.4, 0.5, 3.9, -0.1], "DD-r²SCAN": [-1.9, 3.0, -2.2, 0.5, 4.1, -0.3], "r²SCAN": [-1.6, 2.9, -2.0, 0.4, 4.0, -0.3]}, "relaxation_volume_Å3": {"HSE06": 0.4, "DD-r²SCAN": -0.4, "r²SCAN": -0.3}, "relaxation_volume_with_the_Fermi_level_at_the_conduction_band_Å3": {"HSE06": 5.0, "DD-r²SCAN": 4.3, "r²SCAN": 4.1}, "slopes_of_the_formation_energy": {"meV_per_%_of_biaxial_strain": {"(0 0 1)": {"HSE06": -39, "DD-r²SCAN": -33, "r²SCAN": -33}, "(0 1 0)": {"HSE06": 60, "DD-r²SCAN": 70, "r²SCAN": 66}, "(1 0 0)": {"HSE06": -31, "DD-r²SCAN": -27, "r²SCAN": -25}}, "meV_per_%_of_strain_under_uniaxial_stress": {"[1 1 0]": {"HSE06": -15, "DD-r²SCAN": -10, "r²SCAN": -9}, "[1 -1 0]": {"HSE06": -16, "DD-r²SCAN": -16, "r²SCAN": -17}, "[1 0 -1]": {"HSE06": 71, "DD-r²SCAN": 77, "r²SCAN": 74}, "[1 0 1]": {"HSE06": -23, "DD-r²SCAN": -20, "r²SCAN": -21}, "[0 1 -1]": {"HSE06": -7, "DD-r²SCAN": -5, "r²SCAN": -6}, "[0 1 1]": {"HSE06": -18, "DD-r²SCAN": -17, "r²SCAN": -15}}}}, {"charge": 0, "net_spin_μB": 2, "structure_in_HSE06": {"point_group_within_0.04_Å": "1", "in_words": "One N lies between the sites, with 1 O at 1.25 Å. A site of Y, which in the perfect crystal has 6 neighbours at a mean 2.28 Å, is empty, with 1 O at 1.91 Å and 4 O at 2.57 to 2.62 Å from its middle. A site of O, which in the perfect crystal has 4 neighbours at a mean 2.28 Å, is empty, with 3 Y at 2.42 to 2.45 Å from its middle. The host's other largest moves are O by 0.85 Å, O by 0.36 Å and O by 0.36 Å. The largest moments, in μB, are 1.18 on N and 0.57 on O.", "nearest_atoms_Å": ["N 0.12 -0.65 -0.12", "O 0.94 -0.64 -1.06", "Y 0.55 -1.94 2.20", "Y -2.28 -1.96 -0.25", "Y -1.89 0.91 2.17", "O 2.14 2.47 -1.93", "O -1.22 2.47 0.89", "O 1.99 2.12 1.35", "O -1.07 2.12 -2.39"]}, "Bader_charges_and_volumes_in_HSE06": "N -0.15 e and 16.7 Å³", "elastic_dipole_eV": {"HSE06": [3.7, 7.8, 1.9, 0.1, 6.0, 0.0], "DD-r²SCAN": [3.3, 7.4, 1.4, 0.4, 6.4, -0.3], "r²SCAN": [3.0, 7.0, 1.3, 0.1, 6.2, -0.1]}, "relaxation_volume_Å3": {"HSE06": 4.8, "DD-r²SCAN": 4.2, "r²SCAN": 4.1}, "slopes_of_the_formation_energy": {"meV_per_%_of_biaxial_strain": {"(0 0 1)": {"HSE06": -96, "DD-r²SCAN": -93, "r²SCAN": -87}, "(0 1 0)": {"HSE06": 19, "DD-r²SCAN": 27, "r²SCAN": 27}, "(1 0 0)": {"HSE06": -60, "DD-r²SCAN": -56, "r²SCAN": -53}}, "meV_per_%_of_strain_under_uniaxial_stress": {"[1 1 0]": {"HSE06": -38, "DD-r²SCAN": -34, "r²SCAN": -34}, "[1 -1 0]": {"HSE06": -39, "DD-r²SCAN": -41, "r²SCAN": -36}, "[1 0 -1]": {"HSE06": 80, "DD-r²SCAN": 88, "r²SCAN": 85}, "[1 0 1]": {"HSE06": -65, "DD-r²SCAN": -66, "r²SCAN": -63}, "[0 1 -1]": {"HSE06": -23, "DD-r²SCAN": -18, "r²SCAN": -20}, "[0 1 1]": {"HSE06": -25, "DD-r²SCAN": -27, "r²SCAN": -23}}}}], "levels": [{"transition": "(+2/+1)", "above_the_valence_band_eV": {"HSE06": 2.19, "DD-r²SCAN": 2.66, "r²SCAN": 1.35}, "growth_of_its_distance_from_the_valence_band_meV_per_GPa": {"HSE06": -22, "DD-r²SCAN": -21, "r²SCAN": -22}, "growth_of_its_distance_from_the_conduction_band_meV_per_GPa": {"HSE06": 51, "DD-r²SCAN": 50, "r²SCAN": 49}}, {"transition": "(+1/0)", "notes": ["These charges' lowest forms are different centres, on unlike sites, along unlike axes or with their parts exchanged. So this level and its shifts hold only if the defect can move from one to the other."], "above_the_valence_band_eV": {"HSE06": 2.46, "DD-r²SCAN": 2.99, "r²SCAN": 1.59}, "growth_of_its_distance_from_the_valence_band_meV_per_GPa": {"HSE06": 28, "DD-r²SCAN": 28, "r²SCAN": 27}, "growth_of_its_distance_from_the_conduction_band_meV_per_GPa": {"HSE06": 1, "DD-r²SCAN": 1, "r²SCAN": 0}}], "agreement_of_the_methods": "Each of the defect's volumes and slopes has 3 methods. Of the 33 that aren't close to zero, they agree on every sign, and their range is a median 15% of the largest size. They agree on the order of the charges' volumes.", "series_in_HSE06": {"hydrostatic_pressure": {"volume_change_%": [-1.5, 0.0, 1.5], "pressure_GPa": [2.31, 0.0, -2.16], "band_gap_eV": [5.75, 5.685, 5.621], "charge_+2": {"change_in_formation_energy_meV": [43, 0, -67], "the_same_at_the_conduction_band_meV": [172, 0, -195], "mean_distance_from_N_to_its_2_nearest_O_Å": [1.246, 1.246, 1.246], "mean_distance_from_an_empty_site_of_Y_to_its_neighbours_less_any_that_has_left_its_site_Å": [2.245, 2.272, 2.3]}, "charge_+1": {"change_in_formation_energy_meV": [-6, 0, -17], "the_same_at_the_conduction_band_meV": [58, 0, -81], "mean_distance_from_N_to_its_2_nearest_O_Å": [1.351, 1.352, 1.353], "mean_distance_from_an_empty_site_of_Y_to_its_neighbours_less_any_that_has_left_its_site_Å": [2.322, 2.351, 2.38]}, "charge_0": {"change_in_formation_energy_meV": [58, 0, -76], "mean_distance_from_N_to_its_1_nearest_O_Å": [1.245, 1.245, 1.245], "mean_distance_from_an_empty_site_of_Y_to_its_neighbours_less_any_that_has_left_its_site_Å": [2.429, 2.456, 2.483]}, "(+2/+1)_above_the_valence_band_eV": [2.143, 2.191, 2.241], "(+1/0)_between_different_centres_above_the_valence_band_eV": [2.526, 2.461, 2.402]}, "biaxial_strain_on_(0 0 1)_unless_another_is_named": {"strain_%": [-2.0, -1.0, 0.0, 1.0, 2.0], "stress_GPa": [-4.82, -2.34, 0.0, 2.22, 4.31], "volume_change_per_unit_strain": 1.02, "band_gap_eV": [5.732, 5.714, 5.685, 5.617, 5.537], "rise_of_the_valence_top_beyond_its_mean_slope_meV": [33, 13, 0, 23, 56], "charge_+2": {"plane": ["(0 1 0)", "(0 1 0)", null, "(0 0 1)", "(0 0 1)"], "change_in_formation_energy_meV": [22, 28, 0, -26, -71], "the_same_at_the_conduction_band_meV": [115, 85, 0, -162, -368], "mean_distance_from_N_to_its_2_nearest_O_Å": [1.246, 1.246, 1.246, 1.247, 1.247], "mean_distance_from_an_empty_site_of_Y_to_its_neighbours_less_any_that_has_left_its_site_Å": [2.246, 2.259, 2.272, 2.294, 2.316]}, "charge_+1": {"plane": ["(0 1 0)", "(0 1 0)", null, "(0 0 1)", "(0 0 1)"], "change_in_formation_energy_meV": [-162, -64, 0, -34, -91], "the_same_at_the_conduction_band_meV": [-115, -36, 0, -103, -239], "mean_distance_from_N_to_its_2_nearest_O_Å": [1.349, 1.35, 1.352, 1.352, 1.351], "mean_distance_from_an_empty_site_of_Y_to_its_neighbours_less_any_that_has_left_its_site_Å": [2.322, 2.336, 2.351, 2.372, 2.394]}, "charge_0": {"plane": ["(0 1 0)", "(0 1 0)", null, "(0 0 1)", "(0 0 1)"], "change_in_formation_energy_meV": [-98, -34, 0, -116, -268], "mean_distance_from_N_to_its_1_nearest_O_Å": [1.244, 1.245, 1.245, 1.245, 1.245], "mean_distance_from_an_empty_site_of_Y_to_its_neighbours_less_any_that_has_left_its_site_Å": [2.436, 2.446, 2.456, 2.48, 2.505]}, "(+2/+1)_above_the_valence_band_eV": [2.007, 2.099, 2.191, 2.183, 2.171], "(+1/0)_between_different_centres_above_the_valence_band_eV": [2.526, 2.492, 2.461, 2.38, 2.285]}, "uniaxial_stress_along_[1 1 0]_unless_another_is_named": {"strain_%": [-1.0, 0.0, 1.0], "stress_GPa": [-1.86, 0.0, 1.8], "volume_change_per_unit_strain": 0.41, "band_gap_eV": [5.696, 5.685, 5.658], "rise_of_the_valence_top_beyond_its_mean_slope_meV": [5, 0, 8], "charge_+2": {"direction": ["[1 0 -1]", null, "[1 0 1]"], "change_in_formation_energy_meV": [-24, 0, -36], "the_same_at_the_conduction_band_meV": [-3, 0, -91], "mean_distance_from_N_to_its_2_nearest_O_Å": [1.246, 1.246, 1.246], "mean_distance_from_an_empty_site_of_Y_to_its_neighbours_less_any_that_has_left_its_site_Å": [2.266, 2.272, 2.277]}, "charge_+1": {"direction": ["[1 0 -1]", null, "[1 0 1]"], "change_in_formation_energy_meV": [-73, 0, -21], "the_same_at_the_conduction_band_meV": [-63, 0, -49], "mean_distance_from_N_to_its_2_nearest_O_Å": [1.351, 1.352, 1.352], "mean_distance_from_an_empty_site_of_Y_to_its_neighbours_less_any_that_has_left_its_site_Å": [2.344, 2.351, 2.355]}, "charge_0": {"direction": ["[1 0 -1]", null, "[1 0 1]"], "change_in_formation_energy_meV": [-87, 0, -69], "mean_distance_from_N_to_its_1_nearest_O_Å": [1.245, 1.245, 1.245], "mean_distance_from_an_empty_site_of_Y_to_its_neighbours_less_any_that_has_left_its_site_Å": [2.453, 2.456, 2.461]}, "(+2/+1)_above_the_valence_band_eV": [2.142, 2.191, 2.206], "(+1/0)_between_different_centres_above_the_valence_band_eV": [2.448, 2.461, 2.414]}}, "run_times": ["HSE06 relaxation and search for lower states of the perfect supercell, in the DFT code (160 atoms): 39 s on one H200.", "HSE06 relaxation and search for lower states, in the DFT code, 3 runs (159 atoms): 36 to 49 s each on one H100.", "HSE06 relaxations and searches for lower states under strain of the perfect supercell, in the DFT code, 3 runs (160 atoms): 66 to 116 s each on one H200.", "HSE06 relaxations and searches for lower states under strain of the perfect supercell, in the DFT code, 2 runs (160 atoms): 72 to 123 s each on one H100.", "HSE06 relaxations and searches for lower states under strain, in the DFT code, 3 runs (159 atoms): 283 to 367 s each on one H100.", "DD-r²SCAN relaxation and search for lower states of the perfect supercell, in the DFT code (160 atoms): 51 s on one H200.", "DD-r²SCAN relaxation and search for lower states, in the DFT code, 3 runs (159 atoms): 59 to 77 s each on one H100.", "r²SCAN relaxation and search for lower states of the perfect supercell, in the DFT code (160 atoms): 117 s on 16 vCPUs (AMD EPYC).", "r²SCAN relaxation and search for lower states, in the DFT code, 3 runs (159 atoms): 260 to 608 s each on 16 vCPUs (AMD EPYC, Intel Xeon)."]}